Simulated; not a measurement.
{"formula": "Ti4Mn3Ga", "space_group": "P4/mmm", "property": "magnetic ordering temperature, exchange couplings and magnons", "method": {"name": "r²SCAN linear response, with a classical Monte Carlo", "program": "The DFT code and UppASD 6.0.2"}, "notes": ["The spins are turned slightly, with all the electrons free to relax, and the energy is mapped on E = −Σ J e·e over pairs of unit vectors, so a positive J favours parallel spins.", "The Curie–Weiss temperature is much rougher than an ordering temperature, and can have the wrong sign where couplings compete.", "A coupling's neighbours are the number of such pairs that an atom of its first site has, on average.", "An element's sites are numbered as they come in the structure.", "The remaining notes are on the crystal's structure and ground state.", "r²SCAN can give a metal moments that are too large, or that the real one lacks, and can choose the wrong order."], "caution": "The crystal's structure or ground state is in some doubt; see the notes after the results.", "values": {"curie_temperature_K": 658, "mean_field_temperature_K": 1050, "curie_weiss_temperature_K": 1000, "model_keeps_the_order": true, "magnon_bandwidth_meV": 580, "spin_wave_stiffness_meV_Å2": 1240, "exchange_stiffness_pJ_per_m": 6.9, "mean_spins_with_what_they_induce_μB": {"Mn1": 1.59, "Mn2": 0.48}, "chief_couplings": [{"pair": "Mn1–Mn1", "distance_Å": 3.04, "neighbours": 4, "J_meV": 47.6}, {"pair": "Mn1–Mn1", "distance_Å": 4.31, "neighbours": 4, "J_meV": 6.5}, {"pair": "Mn1–Mn1", "distance_Å": 6.09, "neighbours": 4, "J_meV": 11.3}, {"pair": "Mn1–Mn1", "distance_Å": 9.13, "neighbours": 4, "J_meV": -3.1}, {"pair": "Mn2–Mn2", "distance_Å": 3.04, "neighbours": 4, "J_meV": 4.2}, {"pair": "Mn1–Mn2", "distance_Å": 3.06, "neighbours": 2, "J_meV": 5.7}, {"pair": "Mn1–Mn2", "distance_Å": 4.32, "neighbours": 8, "J_meV": 3.4}, {"pair": "Mn1–Mn2", "distance_Å": 10.07, "neighbours": 8, "J_meV": 0.24}]}, "structure": {"cell": {"a": 3.045, "c": 12.17}, "sites": [["Ti", "2g", 0, 0, 0.1321], ["Ti", "2g", 0, 0, 0.3631], ["Mn", "1c", 0.5, 0.5, 0], ["Mn", "2h", 0.5, 0.5, 0.2518], ["Ga", "1d", 0.5, 0.5, 0.5]], "relaxed_in": "r²SCAN", "starting_structure": "a guess, made by putting other elements into another crystal's structure, and relaxing or resizing it with learned potentials"}, "ground_state": {"method": "r²SCAN", "program": "dft", "energy_above_hull_meV_per_atom": null, "magnetic_order": "ferrimagnetic", "kind_of_order_is_decided_in_this_method": false}, "notes_on_the_results": {"notes": ["In this calculation it is a metal. The moments on Ti1 (0.74 μB) and Ti2 (0.26 μB) count as induced, and not as spins. Induced moments are by Hirshfeld's partitioning. The spins of Mn2 are given the atoms' own moments, by Hirshfeld's partitioning, since the DFT code's figure for the moment that turns with each is much smaller, or of the other sign. The magnons depend on that choice, and are rough.", "All of one atom's couplings add up to: Mn1 +326, Mn2 +55.1 meV. The model fades them out between 12 and 24 Å, and each sum is of the faded ones, though the chief couplings are given whole.", "In the model this order is stable against every small turn, so no spiral, canting or other order lies lower.", "Near its ordering temperature its more weakly coupled spins have lost most of their order, which loosens the ties among the rest. So that temperature is from a second Monte Carlo, on a larger sample that is shaped for the stiffness left there. It is only an estimate, and may be the temperature at which the order spreads across one of that sample's layers. Pairs with the small moments of Mn2 carry 38% of the couplings. Such moments change their size as they turn, which the model leaves out, so the temperatures are rough.", "The magnons are from linear spin-wave theory without anisotropy. Their stiffness is the geometric mean of three principal values that run from 560 to 1800 meV Å². The stiffness is for the crystal's own net moment, which is 0.62 times the sum of the model's spins. The higher magnons would be broadened by the electrons' spin flips.", "The response is on a k-mesh of 784 points, with a smearing of 0.1 eV.", "A metal's distant couplings converge slowly. In our test on 142 metals of up to 16 atoms, by the force theorem, a k-mesh 1.5 times as fine, with the couplings faded out by 36 Å, changed the mean-field temperature by a median 1%. It changed those stiffnesses and magnon speeds that we would give as values by a median 3%, and one in ten by over 14%, and it reversed the order's stability against small turns in 9 of the metals.", "The remaining notes are on the crystal's structure and ground state.", "The energy above the hull isn't given, since it didn't pass our checks.", "The magnetic order is undecided, since the lowest states are too close to rank with confidence."]}, "run_times": {"this_property": ["r²SCAN single point (8 atoms, 243 k-points, spin-polarised, light settings): 10 s on 4 vCPUs (AMD EPYC).", "r²SCAN single point with exchange couplings (8 atoms, 784 k-points, spin-polarised): 4.2 min on 8 vCPUs (Intel Xeon).", "UppASD, classical Heisenberg Monte Carlo temperature scan with the model's ground state and spin waves (3 spins and 2,343 couplings per cell, supercells of some thousands of spins): 7.0 min on 4 vCPUs (AMD EPYC).", "UppASD, classical Heisenberg Monte Carlo temperature scan on a larger sample (a supercell of some tens of thousands of spins): 11 min on 16 vCPUs (AMD EPYC).", "Together these used 4.0 vCPU-hours."]}}